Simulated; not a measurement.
{"title": "Ordered monolayers of R–NH₂ (R = 1H,1H,2H,2H-perfluorodecyl) on bare CoSi₂(111), ending in a Si–Co–Si trilayer", "method": "Plane-wave PAW DFT in VASP 6.6.1, at 0 K with no vibrations. rev-vdW-DF2 relaxed the structures, and r²SCAN+rVV10, optB88-vdW and BEEF-vdW are single points on those. The three vdW-DFs use VASP's recommended PAW datasets at 500 eV, and r²SCAN+rVV10 harder ones at 600 eV. The single points have real-space projectors, a dipole correction and on a metal a finer mesh of k-points than the relaxations. Smearing is Gaussian, of 0.15 eV on a metal and otherwise 0.03, and energies are extrapolated to none. At each density, rigid molecules with extended chains were packed from random starts, the learned potential PET-MAD-S with D3 relaxed and varied the best of those, and DFT relaxed the lowest few. The free molecule is the lowest of up to four conformers, with its chain extended.", "known_errors": "This kind of calculation missed our marks against measured monolayers, each of which was compared at its measured density, or else at the one with the lowest energy per molecule. For 33 layers the change of work function was off by 0.5 to 0.6 eV (69 to 87%, by the functional), mostly too negative, which is about as poor as guessing one value. Only 8 of those were measured from a clean face, and there rev-vdW-DF2 was off by 0.4 eV (56%). The tilts of 22 were off by 23° (109%), mostly too large. The thicknesses of 13 were off by 18%, and the densities of 18 by 19%, both mostly too small. The energies are unchecked. A second, harder search of 55 random layers found a packing over 0.1 eV lower for 3 of them, by up to 0.3 eV (16%). It moved their changes of work function, which depend strongly on the packing, by about 0.14 eV (12%) on average, and by up to 1.6 eV. Finer k-points moved 16 layers' energies by at most 0.02 eV (0.3% on average). The layer is a perfect crystal with at most three molecules in its cell, on a flat face. So small a cell can space the heads unevenly, which overstates a layer's crowding. A real layer has disordered chains, domains and pinholes, and may rebuild the face, as thiolates do on Cu, Ag and Au by binding adatoms. The search started from the stated form of the head, with acidic protons free to move, so another form may be lower. No barrier to forming the layer, or to its falling apart, was calculated. The energies leave out the entropy that a gas loses on binding, and any solvent, so they don't by themselves say which density forms. ", "face": {"name": "bare CoSi₂(111), ending in a Si–Co–Si trilayer", "made": "The slab was cut from the bulk crystal, with 3 Si–Co–Si trilayers. The lowest is held at the bulk's places. It keeps the lattice constants of r²SCAN+rVV10, and was relaxed again in each layer's own cell."}, "molecule": {"formula": "C₁₀H₆F₁₇N", "smiles": "NCCC(F)(F)C(F)(F)C(F)(F)C(F)(F)C(F)(F)C(F)(F)C(F)(F)C(F)(F)F", "R": "1H,1H,2H,2H-perfluorodecyl"}, "equation": "R–NH₂ → RNH₂*", "notation": "* marks what is on the face, and a negative energy is downhill from the clean face and the gas. A tilt is from the face's normal, and the thickness runs from the clean face's highest atom to each molecule's highest, both other than H, and is averaged over the cell's molecules. The change of work function is that of the vacuum level over the face, against that under the slab.", "layers": [{"molecules_per_nm²": 3.28, "area_per_molecule_Å²": 30.5, "molecules_in_the_cell": 2, "k_points": "5×7", "energy_of_the_equation_per_molecule_eV": {"rev-vdW-DF2": -1.43, "r²SCAN+rVV10": -1.73, "optB88-vdW": -1.83, "BEEF-vdW": -1.32}, "energy_per_area_in_rev-vdW-DF2_eV_per_nm²": -4.7, "change_of_work_function_eV": {"rev-vdW-DF2": -1.83, "r²SCAN+rVV10": -1.99, "optB88-vdW": -1.85, "BEEF-vdW": -1.83}, "work_function_of_the_clean_slab_eV": {"rev-vdW-DF2": 5.32, "r²SCAN+rVV10": 5.34, "optB88-vdW": 5.32, "BEEF-vdW": 5.37}, "tilt_of_each_tail_degrees": [38, 32], "thickness_Å": 13.0, "gauche_bonds_within_the_cell's_tails": 0, "each_molecule's_bonds_to_the_face_Å": ["N–Si 2.02", "N–Si 2.09"], "packings_relaxed_with_the_potential": 80, "DFT's_other_packings_above_it_eV_per_molecule": [0.01, 0.04]}, {"molecules_per_nm²": 2.73, "area_per_molecule_Å²": 36.6, "molecules_in_the_cell": 1, "k_points": "7×7", "energy_of_the_equation_per_molecule_eV": {"rev-vdW-DF2": -1.6, "r²SCAN+rVV10": -1.9, "optB88-vdW": -1.98, "BEEF-vdW": -1.49}, "energy_per_area_in_rev-vdW-DF2_eV_per_nm²": -4.4, "change_of_work_function_eV": {"rev-vdW-DF2": -1.48, "r²SCAN+rVV10": -1.61, "optB88-vdW": -1.49, "BEEF-vdW": -1.49}, "work_function_of_the_clean_slab_eV": {"rev-vdW-DF2": 5.31, "r²SCAN+rVV10": 5.34, "optB88-vdW": 5.31, "BEEF-vdW": 5.36}, "tilt_of_each_tail_degrees": [47], "thickness_Å": 11.5, "gauche_bonds_within_the_cell's_tails": 0, "each_molecule's_bonds_to_the_face_Å": ["N–Si 2.00"], "packings_relaxed_with_the_potential": 71, "DFT's_other_packings_above_it_eV_per_molecule": [0.13, 0.13]}, {"molecules_per_nm²": 2.34, "area_per_molecule_Å²": 42.7, "molecules_in_the_cell": 2, "k_points": "3×7", "energy_of_the_equation_per_molecule_eV": {"rev-vdW-DF2": -1.68, "r²SCAN+rVV10": -1.99, "optB88-vdW": -2.01, "BEEF-vdW": -1.54}, "energy_per_area_in_rev-vdW-DF2_eV_per_nm²": -3.9, "change_of_work_function_eV": {"rev-vdW-DF2": -1.49, "r²SCAN+rVV10": -1.6, "optB88-vdW": -1.49, "BEEF-vdW": -1.49}, "work_function_of_the_clean_slab_eV": {"rev-vdW-DF2": 5.31, "r²SCAN+rVV10": 5.34, "optB88-vdW": 5.32, "BEEF-vdW": 5.37}, "tilt_of_each_tail_degrees": [57, 50], "thickness_Å": 10.6, "gauche_bonds_within_the_cell's_tails": 0, "each_molecule's_bonds_to_the_face_Å": ["N–Si 2.00", "N–Si 2.02"], "packings_relaxed_with_the_potential": 80, "DFT's_other_packings_above_it_eV_per_molecule": [0.02, 0.08]}], "between_the_densities": {"molecules_per_nm²_with_the_lowest_energy_per_molecule": {"rev-vdW-DF2": 2.34, "r²SCAN+rVV10": 2.34, "optB88-vdW": 2.34, "BEEF-vdW": 2.34}, "one_density_is_within_0.05_eV_of_the_lowest_in_every_method": true, "energy_of_each_added_molecule_eV": {"from 2.34 to 2.73 per nm²": {"rev-vdW-DF2": -1.2, "r²SCAN+rVV10": -1.4, "optB88-vdW": -1.8, "BEEF-vdW": -1.2}, "from 2.73 to 3.28 per nm²": {"rev-vdW-DF2": -0.5, "r²SCAN+rVV10": -0.8, "optB88-vdW": -1.1, "BEEF-vdW": -0.4}}, "note": "An added molecule's energy is a small difference between two layers, which magnifies their errors several times."}, "structure_of_one_layer": {"molecules_per_nm²": 3.28, "cell_Å": [[-9.382, 3.25, 0.0], [0.0, -6.5, 0.0], [0.0, 0.0, 42.0]], "atoms_Å": ["Si -1.88 -3.25 1.00 held", "Co 0.00 -4.33 1.77 held", "Si -3.75 -2.17 2.53 held", "Si -5.62 -1.10 4.05", "Co -7.50 -2.19 4.87", "Si -7.51 -0.01 5.66", "Si -3.73 -2.17 7.22", "Co -5.61 -3.26 7.96", "Si -5.64 -1.09 8.71", "Si -3.75 0.00 1.00 held", "Co -1.88 -1.08 1.77 held", "Si -5.63 1.08 2.53 held", "Si -7.50 2.15 4.06", "Co -9.39 1.08 4.87", "Si -9.38 3.24 5.69", "Si -5.63 1.07 7.20", "Co -7.51 -0.02 7.96", "Si -7.49 2.16 8.67", "Si -7.51 0.00 1.00 held", "Co -5.63 -1.08 1.77 held", "Si 0.00 -2.17 2.53 held", "Si -1.87 -1.08 4.06", "Co -3.74 -2.17 4.89", "Si -3.74 -0.00 5.70", "Si -9.37 1.05 7.18", "Co -1.86 -3.24 8.04", "Si -1.85 -1.08 8.76", "Si 0.00 0.00 1.00 held", "Co -7.51 2.17 1.77 held", "Si -1.88 -5.42 2.53 held", "Si -3.74 -4.34 4.05", "Co -5.62 1.07 4.88", "Si -5.63 -3.26 5.67", "Si -1.86 -5.42 7.22", "Co -3.75 -0.01 8.01", "Si -3.75 -4.33 8.71", "Si -5.63 -3.25 1.00 held", "Co -3.75 -4.33 1.77 held", "Si -7.51 -2.17 2.53 held", "Si -9.38 -1.10 4.05", "Co -1.87 -5.42 4.89", "Si -1.88 -3.25 5.72", "Si -7.50 -2.18 7.19", "Co -9.37 3.21 8.01", "Si -9.37 -1.12 8.71", "N -7.05 -4.58 10.63", "C -8.14 -5.20 11.43", "C -7.61 -6.28 12.38", "C -8.77 -7.00 13.06", "F -9.46 -7.77 12.16", "F -9.66 -6.07 13.57", "C -8.33 -7.91 14.25", "F -7.53 -8.91 13.73", "F -7.58 -7.14 15.10", "C -9.47 -8.59 15.08", "F -10.21 -7.61 15.66", "F -10.27 -9.30 14.21", "C -8.97 -9.60 16.19", "F -8.72 -10.80 15.59", "F -7.82 -9.14 16.75", "C -10.03 -9.79 17.34", "F -11.24 -10.05 16.74", "F -10.10 -8.62 18.03", "C -9.73 -10.93 18.37", "F -8.54 -10.64 18.97", "F -9.63 -12.12 17.71", "C -10.82 -11.09 19.49", "F -10.95 -9.90 20.16", "F -12.01 -11.42 18.91", "C -10.52 -12.17 20.58", "F -9.41 -11.85 21.29", "F -11.58 -12.22 21.42", "F -10.36 -13.39 20.03", "H -6.22 -5.20 10.56", "H -6.72 -3.69 11.02", "H -8.86 -5.65 10.72", "H -8.64 -4.40 11.99", "H -7.05 -7.04 11.80", "H -6.95 -5.85 13.15", "N -2.25 -0.77 10.79", "C -2.89 -1.95 11.39", "C -3.30 -1.77 12.85", "C -3.80 -3.09 13.42", "F -2.88 -4.09 13.20", "F -4.97 -3.49 12.77", "C -4.11 -3.03 14.94", "F -2.96 -2.65 15.58", "F -5.05 -2.05 15.14", "C -4.64 -4.35 15.60", "F -5.93 -4.54 15.16", "F -3.89 -5.42 15.18", "C -4.62 -4.33 17.17", "F -3.31 -4.35 17.57", "F -5.19 -3.17 17.59", "C -5.35 -5.54 17.86", "F -4.76 -6.70 17.42", "F -6.66 -5.54 17.47", "C -5.31 -5.51 19.43", "F -5.93 -4.38 19.86", "F -4.01 -5.48 19.84", "C -5.99 -6.74 20.12", "F -7.30 -6.82 19.72", "F -5.35 -7.89 19.75", "C -5.99 -6.71 21.69", "F -6.62 -5.61 22.16", "F -6.63 -7.81 22.14", "F -4.72 -6.72 22.16", "H -1.39 -0.49 11.27", "H -2.88 0.04 10.73", "H -2.20 -2.80 11.27", "H -3.78 -2.18 10.76", "H -2.45 -1.45 13.47", "H -4.10 -1.02 12.96"]}, "run_times": ["rev-vdW-DF2 relaxation of a molecule in VASP, with the learned potential PET-MAD-S choosing the steps, 2 runs (34 atoms): 573 to 950 s each on 32 vCPUs (AMD EPYC, Intel Xeon).", "single points of a molecule in VASP, in rev-vdW-DF2, optB88-vdW, BEEF-vdW (34 atoms): 1,063 s on 32 vCPUs (AMD EPYC).", "single points of a molecule in VASP, in r²SCAN+rVV10 (34 atoms): 461 s on 32 vCPUs (AMD EPYC).", "search over packings with the learned potential PET-MAD-S and D3, 2 runs (113 to 131 atoms): 696 to 858 s each on 32 vCPUs (AMD EPYC).", "rev-vdW-DF2 relaxation in VASP, with the learned potential PET-MAD-S choosing the steps, 11 runs (61 to 131 atoms): 2,297 to 13,048 s each on 32 vCPUs (AMD EPYC, Intel Xeon).", "rev-vdW-DF2 relaxation in VASP, with the learned potential PET-MAD-S choosing the steps, 4 runs (27 to 45 atoms): 1,038 to 2,484 s each on 16 vCPUs (AMD EPYC, Intel Xeon).", "single points in VASP, in rev-vdW-DF2, optB88-vdW, BEEF-vdW, 4 runs (61 to 131 atoms): 2,129 to 8,296 s each on 32 vCPUs (AMD EPYC).", "single points in VASP, in r²SCAN+rVV10, 6 runs (27 to 131 atoms): 3,649 to 18,603 s each on 32 vCPUs (AMD EPYC).", "single points in VASP, in rev-vdW-DF2, with spin, 3 runs (61 to 131 atoms): 1,297 to 3,286 s each on 32 vCPUs (AMD EPYC).", "single points in VASP, in rev-vdW-DF2, optB88-vdW, BEEF-vdW, 2 runs (27 to 45 atoms): 4,463 to 5,196 s each on 16 vCPUs (AMD EPYC).", "search over packings with the learned potential PET-MAD-S and D3 (61 atoms): 554 s on 16 vCPUs (AMD EPYC)."]}